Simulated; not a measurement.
{"material": "P6₃/mmc Ti₃SiC₂(0001) on C2/c LaNbO₄(110)", "family": "metals on semiconductors and insulators", "design": {"substrate": "LaNbO4", "film": "Ti3SiC2", "fit": 1}, "method": "One abrupt interface between two stoichiometric slabs in vacuum, at 0 K, with the film strained to the substrate. Indices are on the axes of each space group's standard setting. Each crystal was relaxed beforehand in r²SCAN+rVV10 in VASP. The learned potential PET-MAD ranked its faces and endings, and with D3 chose the arrangement, and but for magnetic metals and some other magnets set the film's thinning and inner displacements and each slab's far face, which DFT holds as they are. r²SCAN+rVV10 in our DFT code (PAW, 480 eV, dipole correction) relaxed up to 6 Å on each side of the interface, and the same atoms of each slab alone, for up to three pairs of endings. The values are those of the pair with the highest work of separation less the cost of its two cuts, which is the potential's less what the bare slabs gain in DFT. Band edges are those of the unstrained bulk crystals in HSE06, plus any spin–orbit shift from r²SCAN in VASP, lined up by the atoms' potentials in each slab's middle, and followed to the interface along any field there.", "check_against_measurements": {"summary": "The barriers were compared with published measurements on 249 pairs, whatever face was measured and with a pair's two barriers related by its measured gap, and were 0.45 eV off for electrons and 0.53 for holes (root mean square), with the largest misses on wide gaps. Their differences between two substrates under one metal beat predicting none, though for electrons only narrowly without the gaps of over 5 eV, but those between two metals on one substrate didn't: they were 0.44 eV off against 0.38, though 70% of those measured at 0.2 eV or more had the right sign. The works were compared with those of 62 pairs, mostly from liquid drops on ceramics or glass and then raised by 28% (the median by which the solid metals' calculated surface energies exceed their liquids' measured surface tensions), and were 0.76 J/m² too high on average, most of all on nitrides, SiC and diamond, and their differences were worse than predicting none (1.04 against 0.54 J/m²). The dipole is unchecked. Where two metals' barriers were calculated to differ by 0.65 eV or more, the measured difference was typically a third of that, so a ranking of metals is the calculation's, and may not hold in real contacts. The 25 electron barriers that were calculated at 0.6 eV or less, with 1.5 eV or more for holes, were 0.5 eV too low on average. About a fifth of the library was added after this comparison: most of its magnets, ordered alloys and semimetals, every crystal of over 24 atoms, and those with Pr, Nd or a noble gas. Eleven electron barriers with those metals, seven of them Cr's, were then 0.77 eV off, or 0.43 without Cr on BN, which was 2.2 eV too low. Three more were stopped unfinished.", "properties": {"electron barrier": {"bar": "missed, with an error in a change of substrate of 0.63 eV, against a bar of 0.40 and 1.31 for predicting no change", "least_change_taken_as_resolved": "0.65 eV"}, "hole barrier": {"bar": "missed, with an error in a change of substrate of 0.80 eV, against a bar of 0.40 and 1.71 for predicting no change", "least_change_taken_as_resolved": "0.8 eV"}}, "failed": {"a barrier's change between two metals on one substrate": "an error of 0.44 eV, against a bar of 0.40 and 0.38 for predicting no change", "work of separation": "an error in a change of 1.04 J/m², against a bar of 0.45 and 0.54 for predicting no change"}}, "known_limit": "Against measurements of liquid metals on crystals with a gap, this method's works of separation did worse than predicting no change. They are those of ideal, clean faces, and can be many times the measured ones, above all on diamond, SiC and nitrides. Our DFT code often warns that a k-mesh, which is shifted off Γ, lacks the crystal's symmetry. For 107 bulk crystals with that warning, the HSE06 gaps were within 0.1 eV of VASP's. Its effect on the slabs is untested.", "warnings": ["Nothing tests how far the two crystals would react in time, or whether this interface could be grown. Other faces, endings or oxygen contents can give very different values."], "caution": "Some of these results are doubtful; see the notes after them.", "substrate": {"formula": "LaNbO4", "space_group": "C2/c", "lattice_lengths_A": [7.321, 11.467, 5.193], "face": "(110)", "cells_in_the_ending": 1, "outer_planes_before_relaxing": "LaO, O at 0.5 Å, O at 0.8 Å, NbO at 1.4 Å", "on_the_relaxed_bare_face": "each element's outermost atom lies at a depth of 0.0 Å for O, 0.3 Å for La and 1.3 Å for Nb", "hse06_gap_eV": 5.26, "r2scan_rvv10_gap_without_spin_orbit_coupling_eV": 4.21, "spin_orbit_coupling_included": true, "bare_ionisation_energy_eV": 5.96, "bare_electron_affinity_eV": 0.7}, "film": {"formula": "Ti3SiC2", "space_group": "P6_3/mmc", "lattice_lengths_A": [3.066, 3.066, 17.651], "face": "(0001)", "cells_in_the_ending": 1, "outer_planes_before_relaxing": "Ti, C at 1.1 Å, Ti at 2.4 Å", "on_the_relaxed_bare_face": "each element's outermost atom lies at a depth of 0.0 Å for Ti, 1.0 Å for C and 6.7 Å for Si", "note": "The lattice lengths are the unstrained crystal's, and the bare levels the strained film's.", "bare_work_function_eV": 4.79}, "fit": "8 cells of Ti₃SiC₂(0001) on 2 of LaNbO₄(110), with [1-100] along [001], in 66.1 Å² and 192 atoms; the film is strained by +4.3% and −2.6% in the plane and −0.6% along its normal", "values": {"electron_barrier_eV": 0.7, "hole_barrier_eV": 4.56, "work_of_separation_J_per_m2": 1.72, "shortest_distance_across_A": 1.95, "interface_dipole_eV": 3.4}, "standard_errors": {}, "definitions": {"electron_barrier_eV": "The substrate's conduction edge less the Fermi level.", "hole_barrier_eV": "The Fermi level less the substrate's valence edge.", "work_of_separation_J_per_m2": "The energy to part the interface into two relaxed slabs, with the film still strained.", "shortest_distance_across_A": "The shortest distance between an atom of the substrate and one of the film.", "interface_dipole_eV": "How far joining raises the film's levels against the substrate's, from where a common vacuum level puts them."}, "search": ["the learned potential PET-MAD, with D3's dispersion, relaxed 32 placings of 2 pairs of endings, and has a work of separation of 1.95 J/m² for this one", "LaNbO₄ ends, before relaxing and in one cell of its face, in LaO, O at 0.5 Å, O at 0.8 Å, NbO at 1.4 Å", "Ti₃SiC₂ ends, before relaxing and in one cell of its face, in Ti, C at 1.1 Å, Ti at 2.4 Å"], "other_endings": ["in the same DFT with Ti₃SiC₂ ending in Si, Ti at 2.0 Å, which ranks 0.31 J/m² behind: electron barrier 1.88 eV, hole barrier 3.38 eV, dipole +2.44 eV and work of separation 1.16 J/m², with a bare work function of 5.01 eV for Ti₃SiC₂ and Si–O nearest across (its joined cell's furthest atom, of Si, moved 1.40 Å; less sure, for a rearranged joined cell and a rearranged bare slab)"], "bonding": "shortest distance across 1.95 Å (Ti–O, the film's atom first); contacts within 1.17 times their covalent radii and 0.7 Å of both atoms' shortest: Ti–O 15.1 per nm² at 1.95–2.29 Å, Ti–La 1.5 per nm² at 2.61 Å", "structure": {"cell_A": [[5.193, 0.0, 0.0], [0.408, 12.736, 0.0], [0.0, 0.0, 50.4]], "symbols": "La O O O Nb O O Nb O O O La La O O O Nb O O Nb O O O La La O O O Nb O O Nb O O O La La O O O Nb O O Nb O O O La La O O O Nb O O Nb O O O La La O O O Nb O O Nb O O O La La O O O Nb O O Nb O O O La La O O O Nb O O Nb O O O La Si Ti C Ti C Ti Si Ti C Ti C Ti Si Ti C Ti C Ti Si Ti C Ti C Ti Si Ti C Ti C Ti Si Ti C Ti C Ti Si Ti C Ti C Ti Si Ti C Ti C Ti Si Ti C Ti C Ti Si Ti C Ti C Ti Si Ti C Ti C Ti Si Ti C Ti C Ti Si Ti C Ti C Ti Si Ti C Ti C Ti Si Ti C Ti C Ti Si Ti C Ti C Ti", "substrate_atoms": 96, "positions_from_the_learned_potential_A": [[0.15, 4.52, 7.43], [4.1, 0.06, 7.11], [0.99, 2.34, 7.74], [3.65, 2.99, 8.04], [5.07, 0.95, 8.37], [4.02, 6.0, 8.69], [1.33, 4.52, 9.34], [2.54, 3.08, 9.56], [4.01, 1.13, 9.96], [1.48, 1.83, 10.51], [3.72, 3.81, 10.78], [5.11, 5.91, 10.91], [4.92, 2.21, 12.18], [1.14, 4.27, 12.26], [3.45, 6.26, 12.69], [3.25, 0.56, 13.01], [2.32, 4.96, 13.52], [3.5, 3.55, 13.75], [0.94, 2.14, 14.31], [2.11, 0.73, 14.55], [1.18, 5.13, 15.05], [3.78, 5.79, 15.37], [3.29, 1.42, 15.8], [4.71, 3.48, 15.88], [2.11, 6.16, 17.17], [0.73, 1.86, 17.25], [3.05, 3.85, 17.68], [0.45, 4.52, 18.0], [1.91, 2.55, 18.5], [3.09, 1.14, 18.74], [3.33, 6.1, 19.3], [4.51, 4.69, 19.54], [0.78, 2.71, 20.04], [3.37, 3.38, 20.36], [0.49, 5.38, 20.79], [4.29, 1.07, 20.96], [1.7, 3.72, 22.08], [2.59, 6.32, 22.99], [2.56, 1.24, 22.73], [0.15, 2.29, 23.26], [1.2, 0.67, 23.93], [4.93, 6.28, 24.7], [2.96, 3.78, 24.01], [4.0, 2.52, 24.96], [5.02, 0.75, 25.54], [2.4, 1.4, 25.52], [0.24, 3.59, 25.74], [1.89, 5.48, 25.21], [2.95, 10.89, 7.43], [1.71, 6.42, 7.11], [3.79, 8.71, 7.74], [1.26, 9.36, 8.04], [2.68, 7.32, 8.37], [1.62, 12.37, 8.69], [4.13, 10.89, 9.34], [5.34, 9.45, 9.56], [1.62, 7.5, 9.96], [4.28, 8.2, 10.51], [1.33, 10.18, 10.78], [2.72, 12.28, 10.91], [2.52, 8.57, 12.18], [3.94, 10.64, 12.26], [1.06, 12.63, 12.69], [0.86, 6.93, 13.01], [5.12, 11.33, 13.52], [1.1, 9.92, 13.75], [3.74, 8.51, 14.31], [4.92, 7.1, 14.55], [3.98, 11.49, 15.05], [1.39, 12.16, 15.37], [0.9, 7.79, 15.8], [2.32, 9.85, 15.88], [4.92, 12.53, 17.17], [3.53, 8.23, 17.25], [0.65, 10.22, 17.68], [3.25, 10.89, 18.0], [4.71, 8.92, 18.5], [0.7, 7.5, 18.74], [0.94, 12.47, 19.3], [2.11, 11.05, 19.54], [3.58, 9.08, 20.04], [0.98, 9.75, 20.36], [3.29, 11.74, 20.79], [1.89, 7.47, 20.93], [4.59, 10.15, 21.94], [5.5, 12.38, 22.76], [4.89, 7.74, 22.07], [2.68, 9.15, 23.22], [3.98, 7.53, 23.71], [1.92, 11.53, 24.61], [5.14, 9.36, 24.14], [1.7, 9.42, 25.1], [2.81, 7.73, 25.44], [0.6, 8.37, 26.46], [3.33, 10.02, 26.4], [4.32, 11.55, 24.85], [3.12, 3.61, 43.29], [4.88, 3.61, 41.13], [4.07, 5.2, 40.03], [3.15, 3.61, 38.76], [4.89, 3.61, 37.47], [4.08, 5.2, 36.37], [3.21, 3.63, 34.36], [4.08, 5.2, 32.35], [4.89, 3.6, 31.26], [3.16, 3.57, 29.99], [4.1, 5.24, 28.71], [4.83, 3.65, 27.57], [3.22, 6.79, 43.29], [4.98, 6.79, 41.13], [4.17, 8.38, 40.03], [3.26, 6.79, 38.76], [4.99, 6.79, 37.47], [4.19, 8.39, 36.37], [3.31, 6.81, 34.36], [4.18, 8.39, 32.35], [4.99, 6.79, 31.28], [3.25, 6.81, 29.98], [4.16, 8.36, 28.76], [5.02, 6.93, 27.63], [0.57, 5.2, 43.29], [2.33, 5.2, 41.13], [1.52, 6.79, 40.03], [0.61, 5.2, 38.76], [2.34, 5.2, 37.47], [1.54, 6.79, 36.37], [0.66, 5.22, 34.36], [1.54, 6.79, 32.35], [2.34, 5.19, 31.27], [0.59, 5.19, 30.0], [1.5, 6.8, 28.74], [2.34, 5.17, 27.84], [3.32, 9.98, 43.29], [5.08, 9.97, 41.13], [4.27, 11.57, 40.03], [3.36, 9.98, 38.76], [5.09, 9.98, 37.47], [4.29, 11.57, 36.37], [3.41, 10.0, 34.36], [4.29, 11.57, 32.35], [5.09, 9.98, 31.28], [3.37, 9.98, 30.0], [4.25, 11.58, 28.68], [5.04, 9.9, 27.61], [0.68, 8.38, 43.29], [2.43, 8.38, 41.13], [1.63, 9.97, 40.03], [0.71, 8.38, 38.76], [2.45, 8.38, 37.47], [1.64, 9.98, 36.37], [0.76, 8.4, 34.36], [1.64, 9.98, 32.35], [2.45, 8.39, 31.28], [0.72, 8.39, 30.01], [1.61, 9.96, 28.77], [2.4, 8.43, 27.56], [3.02, 0.42, 43.29], [4.77, 0.42, 41.13], [3.97, 2.01, 40.03], [3.05, 0.42, 38.76], [4.79, 0.42, 37.47], [3.98, 2.02, 36.37], [3.11, 0.44, 34.36], [3.98, 2.02, 32.35], [4.78, 0.42, 31.25], [3.04, 0.43, 29.93], [3.96, 2.0, 28.65], [4.79, 0.43, 27.58], [0.78, 11.57, 43.29], [2.54, 11.57, 41.13], [1.32, 0.42, 40.03], [0.81, 11.57, 38.76], [2.55, 11.57, 37.47], [1.33, 0.43, 36.37], [0.87, 11.59, 34.36], [1.33, 0.43, 32.35], [2.54, 11.57, 31.26], [0.8, 11.58, 29.97], [1.33, 0.44, 28.56], [2.5, 11.41, 27.65], [0.47, 2.02, 43.29], [2.23, 2.01, 41.13], [1.42, 3.61, 40.03], [0.51, 2.02, 38.76], [2.24, 2.02, 37.47], [1.44, 3.61, 36.37], [0.56, 2.04, 34.36], [1.43, 3.61, 32.35], [2.24, 2.01, 31.25], [0.51, 2.02, 29.93], [1.4, 3.57, 28.68], [2.28, 2.07, 27.49]], "relaxed_positions_A": [[0.15, 4.52, 7.43], [4.1, 0.06, 7.11], [0.99, 2.34, 7.74], [3.65, 2.99, 8.04], [5.07, 0.95, 8.37], [4.02, 6.0, 8.69], [1.33, 4.52, 9.34], [2.54, 3.08, 9.56], [4.01, 1.13, 9.96], [1.48, 1.83, 10.51], [3.72, 3.81, 10.78], [5.11, 5.91, 10.91], [4.92, 2.21, 12.18], [1.14, 4.27, 12.26], [3.45, 6.26, 12.69], [3.25, 0.56, 13.01], [2.32, 4.96, 13.52], [3.5, 3.55, 13.75], [0.94, 2.14, 14.31], [2.11, 0.73, 14.55], [1.18, 5.13, 15.05], [3.78, 5.79, 15.37], [3.29, 1.42, 15.8], [4.71, 3.48, 15.88], [2.11, 6.16, 17.17], [0.73, 1.86, 17.25], [3.05, 3.85, 17.68], [0.45, 4.52, 18.0], [1.91, 2.55, 18.5], [3.09, 1.14, 18.74], [3.33, 6.1, 19.3], [4.51, 4.69, 19.54], [0.78, 2.71, 20.04], [3.37, 3.38, 20.36], [0.49, 5.38, 20.79], [4.28, 1.08, 20.99], [1.72, 3.71, 22.12], [2.61, 6.31, 22.97], [2.53, 1.29, 22.66], [0.14, 2.28, 23.24], [1.19, 0.67, 23.88], [4.95, 6.34, 24.78], [3.05, 3.8, 23.98], [4.02, 2.54, 25.02], [5.08, 0.77, 25.53], [2.41, 1.42, 25.49], [0.28, 3.59, 25.74], [1.93, 5.47, 25.22], [2.95, 10.89, 7.43], [1.71, 6.42, 7.11], [3.79, 8.71, 7.74], [1.26, 9.36, 8.04], [2.68, 7.32, 8.37], [1.62, 12.37, 8.69], [4.13, 10.89, 9.34], [5.34, 9.45, 9.56], [1.62, 7.5, 9.96], [4.28, 8.2, 10.51], [1.33, 10.18, 10.78], [2.72, 12.28, 10.91], [2.52, 8.57, 12.18], [3.94, 10.64, 12.26], [1.06, 12.63, 12.69], [0.86, 6.93, 13.01], [5.12, 11.33, 13.52], [1.1, 9.92, 13.75], [3.74, 8.51, 14.31], [4.92, 7.1, 14.55], [3.98, 11.49, 15.05], [1.39, 12.16, 15.37], [0.9, 7.79, 15.8], [2.32, 9.85, 15.88], [4.92, 12.53, 17.17], [3.53, 8.23, 17.25], [0.65, 10.22, 17.68], [3.25, 10.89, 18.0], [4.71, 8.92, 18.5], [0.7, 7.5, 18.74], [0.94, 12.47, 19.3], [2.11, 11.05, 19.54], [3.58, 9.08, 20.04], [0.98, 9.75, 20.36], [3.29, 11.74, 20.79], [1.88, 7.47, 20.97], [4.6, 10.16, 21.98], [5.5, 12.38, 22.73], [4.92, 7.74, 22.09], [2.65, 9.14, 23.17], [3.98, 7.52, 23.73], [1.91, 11.53, 24.55], [5.12, 9.35, 24.2], [1.71, 9.44, 25.05], [2.76, 7.77, 25.4], [0.63, 8.43, 26.49], [3.29, 10.04, 26.4], [4.28, 11.62, 24.89], [3.12, 3.59, 43.29], [4.88, 3.59, 41.14], [4.07, 5.18, 40.04], [3.16, 3.59, 38.76], [4.89, 3.59, 37.48], [4.09, 5.18, 36.38], [3.21, 3.61, 34.37], [4.08, 5.19, 32.35], [4.89, 3.59, 31.24], [3.16, 3.56, 30.0], [4.1, 5.22, 28.69], [4.87, 3.64, 27.59], [3.22, 6.77, 43.29], [4.98, 6.77, 41.14], [4.17, 8.37, 40.04], [3.26, 6.77, 38.76], [4.99, 6.77, 37.48], [4.19, 8.37, 36.38], [3.31, 6.79, 34.37], [4.19, 8.37, 32.35], [4.99, 6.77, 31.27], [3.26, 6.8, 29.99], [4.18, 8.35, 28.74], [5.05, 6.9, 27.6], [0.58, 5.18, 43.29], [2.33, 5.18, 41.14], [1.53, 6.77, 40.04], [0.61, 5.18, 38.76], [2.35, 5.18, 37.48], [1.54, 6.78, 36.38], [0.66, 5.2, 34.37], [1.54, 6.78, 32.35], [2.34, 5.18, 31.27], [0.61, 5.19, 30.01], [1.51, 6.8, 28.74], [2.35, 5.18, 27.78], [3.33, 9.96, 43.29], [5.08, 9.96, 41.14], [4.28, 11.55, 40.04], [3.36, 9.96, 38.76], [5.1, 9.96, 37.48], [4.29, 11.55, 36.38], [3.41, 9.98, 34.37], [4.29, 11.55, 32.35], [5.09, 9.96, 31.27], [3.36, 9.97, 30.01], [4.26, 11.58, 28.68], [5.01, 9.88, 27.63], [0.68, 8.37, 43.29], [2.44, 8.37, 41.14], [1.63, 9.96, 40.04], [0.71, 8.37, 38.76], [2.45, 8.37, 37.48], [1.64, 9.96, 36.38], [0.77, 8.39, 34.37], [1.64, 9.96, 32.35], [2.44, 8.37, 31.27], [0.72, 8.38, 30.01], [1.62, 9.96, 28.74], [2.42, 8.41, 27.57], [3.02, 0.41, 43.29], [4.78, 0.41, 41.14], [3.97, 2.0, 40.04], [3.05, 0.41, 38.76], [4.79, 0.41, 37.48], [3.98, 2.0, 36.38], [3.11, 0.43, 34.37], [3.98, 2.0, 32.35], [4.79, 0.41, 31.24], [3.05, 0.42, 29.97], [3.98, 2.0, 28.68], [4.77, 0.43, 27.59], [0.78, 11.55, 43.29], [2.54, 11.55, 41.14], [1.32, 0.41, 40.04], [0.82, 11.55, 38.76], [2.55, 11.55, 37.48], [1.34, 0.41, 36.38], [0.87, 11.57, 34.37], [1.33, 0.41, 32.35], [2.54, 11.56, 31.26], [0.79, 11.55, 29.99], [1.32, 0.44, 28.58], [2.52, 11.45, 27.66], [0.47, 2.0, 43.29], [2.23, 2.0, 41.14], [1.42, 3.59, 40.04], [0.51, 2.0, 38.76], [2.24, 2.0, 37.48], [1.44, 3.59, 36.38], [0.56, 2.02, 34.37], [1.44, 3.59, 32.35], [2.24, 2.0, 31.24], [0.52, 2.01, 29.94], [1.44, 3.57, 28.66], [2.32, 2.02, 27.49]], "largest_force_eV_per_A": 0.023}, "notes_on_the_results": {"warnings": ["The joined cell has rearranged, moving an atom of O in LaNbO₄ by 1.7 Å, and another search could end elsewhere."]}, "run_times": ["structure search with the learned potential PET-MAD and D3 (192 atoms): 475 s on 16 vCPUs (AMD EPYC).", "r²SCAN+rVV10 potentials and edges of a bulk crystal in our DFT code (12 atoms): 7 s on 16 vCPUs (AMD EPYC).", "HSE06 band edges of a bulk crystal in our DFT code (12 atoms): 18 s on 16 vCPUs (Intel Xeon).", "r²SCAN+rVV10 relaxation of a slab in our DFT code, 5 runs (96 to 192 atoms): 99 to 1,529 s each on 16 vCPUs (AMD EPYC, Intel Xeon).", "r²SCAN+rVV10 single point of a slab in our DFT code, 2 runs (192 atoms): 412 to 614 s each on 60 vCPUs (AMD EPYC, Intel Xeon).", "r²SCAN+rVV10 single point of a slab in our DFT code, 3 runs (96 atoms): 112 to 164 s each on 16 vCPUs (AMD EPYC)."]}